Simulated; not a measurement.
{"material": "I4/mcm Ta₂B(101) on P-4m2 Ga₂AsP(100) [zincblende (110)]", "family": "metals on semiconductors and insulators", "design": {"substrate": "Ga2AsP", "film": "Ta2B", "fit": 1}, "method": "One abrupt interface between two stoichiometric slabs in vacuum, at 0 K, with the film strained to the substrate. Indices are on the axes of each space group's standard setting. Each crystal was relaxed beforehand in r²SCAN+rVV10 in VASP. The learned potential PET-MAD ranked its faces and endings, and with D3 chose the arrangement, and but for magnetic metals and some other magnets set the film's thinning and inner displacements and each slab's far face, which DFT holds as they are. r²SCAN+rVV10 in our DFT code (PAW, 480 eV, dipole correction) relaxed up to 6 Å on each side of the interface, and the same atoms of each slab alone, for up to three pairs of endings. The values are those of the pair with the highest work of separation less the cost of its two cuts, which is the potential's less what the bare slabs gain in DFT. Band edges are those of the unstrained bulk crystals in HSE06, plus any spin–orbit shift from r²SCAN in VASP, lined up by the atoms' potentials in each slab's middle, and followed to the interface along any field there.", "check_against_measurements": {"summary": "The barriers were compared with published measurements on 249 pairs, whatever face was measured and with a pair's two barriers related by its measured gap, and were 0.45 eV off for electrons and 0.53 for holes (root mean square), with the largest misses on wide gaps. Their differences between two substrates under one metal beat predicting none, though for electrons only narrowly without the gaps of over 5 eV, but those between two metals on one substrate didn't: they were 0.44 eV off against 0.38, though 70% of those measured at 0.2 eV or more had the right sign. The works were compared with those of 62 pairs, mostly from liquid drops on ceramics or glass and then raised by 28% (the median by which the solid metals' calculated surface energies exceed their liquids' measured surface tensions), and were 0.76 J/m² too high on average, most of all on nitrides, SiC and diamond, and their differences were worse than predicting none (1.04 against 0.54 J/m²). The dipole is unchecked. Where two metals' barriers were calculated to differ by 0.65 eV or more, the measured difference was typically a third of that, so a ranking of metals is the calculation's, and may not hold in real contacts. The 25 electron barriers that were calculated at 0.6 eV or less, with 1.5 eV or more for holes, were 0.5 eV too low on average. About a fifth of the library was added after this comparison: most of its magnets, ordered alloys and semimetals, every crystal of over 24 atoms, and those with Pr, Nd or a noble gas. Eleven electron barriers with those metals, seven of them Cr's, were then 0.77 eV off, or 0.43 without Cr on BN, which was 2.2 eV too low. Three more were stopped unfinished.", "properties": {"electron barrier": {"bar": "missed, with an error in a change of substrate of 0.63 eV, against a bar of 0.40 and 1.31 for predicting no change", "least_change_taken_as_resolved": "0.65 eV"}, "hole barrier": {"bar": "missed, with an error in a change of substrate of 0.80 eV, against a bar of 0.40 and 1.71 for predicting no change", "least_change_taken_as_resolved": "0.8 eV"}}, "failed": {"a barrier's change between two metals on one substrate": "an error of 0.44 eV, against a bar of 0.40 and 0.38 for predicting no change", "work of separation": "an error in a change of 1.04 J/m², against a bar of 0.45 and 0.54 for predicting no change"}}, "known_limit": "Against measurements of liquid metals on crystals with a gap, this method's works of separation did worse than predicting no change. They are those of ideal, clean faces, and can be many times the measured ones, above all on diamond, SiC and nitrides.", "warnings": ["Under this face, Ga₂AsP's ordered cell has planes with unlike shares of As and P, where a random alloy's are alike. So its bare levels and the values belong to this ordering and ending, and needn't be the alloy's.", "Ga₂AsP is a small ordered cell, which stands for a crystal whose mixed atoms are usually disordered. Its gap and band edges may differ from a random one's by a few tenths of an eV.", "Nothing tests how far the two crystals would react in time, or whether this interface could be grown. Other faces, endings or oxygen contents can give very different values."], "caution": "Some of these results are doubtful; see the notes after them.", "substrate": {"formula": "Ga2AsP", "space_group": "P-4m2", "lattice_lengths_A": [3.912, 3.912, 5.561], "face": "(100)", "cells_in_the_ending": 1, "outer_planes_before_relaxing": "GaP, GaAs at 2.0 Å", "on_the_relaxed_bare_face": "each element's outermost atom lies at a depth of 0.0 Å for P, 0.5 Å for Ga and 2.1 Å for As", "hse06_gap_eV": 1.76, "r2scan_rvv10_gap_without_spin_orbit_coupling_eV": 1.45, "spin_orbit_coupling_included": true, "bare_ionisation_energy_eV": 5.4, "bare_electron_affinity_eV": 3.64}, "film": {"formula": "Ta2B", "space_group": "I4/mcm", "lattice_lengths_A": [5.768, 5.768, 4.861], "face": "(101)", "cells_in_the_ending": 1, "outer_planes_before_relaxing": "Ta, B at 0.3 Å, Ta at 0.6 Å, Ta at 1.9 Å", "on_the_relaxed_bare_face": "each element's outermost atom lies at a depth of 0.0 Å for Ta and 0.5 Å for B", "note": "The lattice lengths are the unstrained crystal's, and the bare levels the strained film's.", "bare_work_function_eV": 3.68}, "fit": "2 cells of Ta₂B(101) on 2 of Ga₂AsP(100), with [010] along [001], in 43.5 Å² and 90 atoms; the film is strained by +3.7% and −3.6% in the plane and +0.2% along its normal", "values": {"electron_barrier_eV": 0.85, "hole_barrier_eV": 0.91, "work_of_separation_J_per_m2": 3.37, "shortest_distance_across_A": 2.03, "interface_dipole_eV": -0.81}, "standard_errors": {}, "definitions": {"electron_barrier_eV": "The substrate's conduction edge less the Fermi level.", "hole_barrier_eV": "The Fermi level less the substrate's valence edge.", "work_of_separation_J_per_m2": "The energy to part the interface into two relaxed slabs, with the film still strained.", "shortest_distance_across_A": "The shortest distance between an atom of the substrate and one of the film.", "interface_dipole_eV": "How far joining raises the film's levels against the substrate's, from where a common vacuum level puts them."}, "search": ["the learned potential PET-MAD, with D3's dispersion, relaxed 32 placings of 2 pairs of endings, and has a work of separation of 3.43 J/m² for this one", "Ga₂AsP ends, before relaxing and in one cell of its face, in GaP, GaAs at 2.0 Å", "Ta₂B ends, before relaxing and in one cell of its face, in Ta, B at 0.3 Å, Ta at 0.6 Å, Ta at 1.9 Å", "Ga₂AsP's indices are on its ordered cell's axes, and its (100) is the (110) face of its parent zincblende"], "other_endings": ["in the same DFT with Ga₂AsP ending in GaAs, GaP at 2.0 Å, which ranks 0.84 J/m² behind: electron barrier 1.00 eV, hole barrier 0.76 eV, dipole −0.95 eV and work of separation 2.52 J/m², with a bare ionisation energy of 5.38 eV for Ga₂AsP and B–Ga nearest across (its joined cell's furthest atom, of B, moved 0.41 Å)"], "bonding": "shortest distance across 2.03 Å (B–P, the film's atom first); contacts within 1.17 times their covalent radii and 0.7 Å of both atoms' shortest: B–P 2.3 per nm² at 2.03 Å, B–Ga 4.6 per nm² at 2.13–2.27 Å, Ta–P 11.5 per nm² at 2.50–2.73 Å, Ta–Ga 13.8 per nm² at 2.63–2.92 Å, Ta–As 2.3 per nm² at 3.19 Å", "structure": {"cell_A": [[0.0, 5.561, 0.0], [-7.824, 0.0, 0.0], [0.0, 0.0, 48.0]], "symbols": "Ga As Ga P Ga As Ga P Ga As Ga P Ga As Ga P Ga As Ga P Ga As Ga P Ga As Ga P Ga As Ga P Ga As Ga P Ga As Ga P Ga As Ga P Ga As Ga P Ta B Ta Ta B Ta Ta B Ta Ta B Ta Ta B Ta Ta B Ta Ta B Ta Ta B Ta Ta B Ta Ta B Ta Ta B Ta Ta B Ta Ta B Ta Ta B Ta", "substrate_atoms": 48, "positions_from_the_learned_potential_A": [[-1.96, 4.55, 7.35], [-3.91, 0.17, 6.62], [-3.91, 1.43, 8.74], [-1.95, 2.78, 8.89], [-1.95, 4.15, 10.84], [-3.91, 0.04, 10.78], [-3.91, 1.44, 12.77], [-1.96, 2.78, 12.77], [-1.96, 4.12, 14.72], [-3.91, 0.0, 14.72], [-3.91, 1.44, 16.68], [-1.96, 2.78, 16.68], [-1.96, 4.12, 18.63], [-3.91, 0.0, 18.63], [-3.91, 1.44, 20.59], [-1.96, 2.78, 20.59], [-1.96, 4.12, 22.55], [-3.91, 0.0, 22.55], [-3.96, 1.4, 24.54], [-2.0, 2.71, 24.41], [-2.0, 4.1, 26.25], [-3.77, 0.12, 26.72], [-4.92, 4.99, 29.0], [-1.61, 3.04, 28.25], [-5.87, 4.55, 7.35], [-7.82, 0.17, 6.62], [-7.82, 1.43, 8.74], [-5.86, 2.78, 8.89], [-5.86, 4.15, 10.84], [-7.82, 0.04, 10.78], [0.0, 1.44, 12.77], [-5.87, 2.78, 12.77], [-5.87, 4.12, 14.72], [0.0, 0.0, 14.72], [0.0, 1.44, 16.68], [-5.87, 2.78, 16.68], [-5.87, 4.12, 18.63], [0.0, 0.0, 18.63], [0.0, 1.44, 20.59], [-5.87, 2.78, 20.59], [-5.87, 4.12, 22.55], [0.0, 0.0, 22.55], [-7.8, 1.49, 24.46], [-5.84, 2.81, 24.54], [-5.77, 4.2, 26.48], [-0.02, 5.49, 26.31], [-0.53, 1.0, 28.4], [-5.38, 2.53, 28.38], [-0.61, 1.35, 41.38], [-6.68, 3.13, 40.92], [-1.3, 4.12, 40.87], [-6.85, 5.09, 39.62], [-5.43, 3.16, 39.43], [-7.62, 2.19, 38.96], [-1.24, 4.14, 37.76], [-3.47, 3.16, 37.34], [-5.88, 4.08, 37.15], [-7.44, 2.26, 35.89], [-1.94, 3.19, 35.58], [-0.35, 5.04, 35.28], [-5.84, 4.06, 34.01], [-0.42, 3.16, 33.84], [-2.65, 4.14, 33.39], [-0.16, 4.96, 32.2], [-6.27, 3.18, 31.66], [-0.91, 2.31, 31.62], [-2.5, 4.12, 30.29], [-4.93, 3.16, 30.26], [-7.34, 3.98, 29.65], [-4.52, 4.13, 41.38], [-2.76, 0.35, 40.92], [-5.21, 1.34, 40.87], [-2.94, 2.31, 39.62], [-1.52, 0.38, 39.43], [-3.7, 4.97, 38.96], [-5.15, 1.36, 37.76], [-7.38, 0.38, 37.34], [-1.97, 1.3, 37.15], [-3.53, 5.04, 35.89], [-5.85, 0.41, 35.58], [-4.27, 2.26, 35.28], [-1.92, 1.29, 34.01], [-4.34, 0.38, 33.84], [-6.55, 1.36, 33.4], [-4.08, 2.18, 32.18], [-2.36, 0.43, 31.67], [-4.82, 5.09, 31.64], [-6.44, 1.29, 30.29], [-1.07, 0.37, 30.32], [-3.23, 1.41, 29.54]], "relaxed_positions_A": [[-1.96, 4.55, 7.35], [-3.91, 0.17, 6.62], [-3.91, 1.43, 8.74], [-1.95, 2.78, 8.89], [-1.95, 4.15, 10.84], [-3.91, 0.04, 10.78], [-3.91, 1.44, 12.77], [-1.96, 2.78, 12.77], [-1.96, 4.12, 14.72], [-3.91, 0.0, 14.72], [-3.91, 1.44, 16.68], [-1.96, 2.78, 16.68], [-1.96, 4.12, 18.63], [-3.91, 0.0, 18.63], [-3.91, 1.44, 20.59], [-1.96, 2.78, 20.59], [-1.96, 4.12, 22.55], [-3.91, 0.0, 22.55], [-3.93, 1.39, 24.57], [-1.97, 2.72, 24.43], [-1.99, 4.11, 26.28], [-3.78, 0.12, 26.7], [-4.98, 5.03, 29.03], [-1.66, 3.05, 28.29], [-5.87, 4.55, 7.35], [-7.82, 0.17, 6.62], [-7.82, 1.43, 8.74], [-5.86, 2.78, 8.89], [-5.86, 4.15, 10.84], [-7.82, 0.04, 10.78], [0.0, 1.44, 12.77], [-5.87, 2.78, 12.77], [-5.87, 4.12, 14.72], [0.0, 0.0, 14.72], [0.0, 1.44, 16.68], [-5.87, 2.78, 16.68], [-5.87, 4.12, 18.63], [0.0, 0.0, 18.63], [0.0, 1.44, 20.59], [-5.87, 2.78, 20.59], [-5.87, 4.12, 22.55], [0.0, 0.0, 22.55], [-7.79, 1.47, 24.49], [-5.83, 2.8, 24.52], [-5.76, 4.16, 26.49], [0.0, 5.5, 26.37], [-0.46, 1.1, 28.43], [-5.45, 2.52, 28.43], [-0.64, 1.33, 41.44], [-6.71, 3.11, 40.98], [-1.33, 4.1, 40.93], [-6.88, 5.07, 39.68], [-5.46, 3.14, 39.48], [-7.64, 2.16, 39.02], [-1.26, 4.12, 37.82], [-3.5, 3.14, 37.4], [-5.91, 4.06, 37.21], [-7.47, 2.24, 35.95], [-1.97, 3.16, 35.64], [-0.38, 5.02, 35.33], [-5.84, 4.07, 34.09], [-0.38, 3.15, 33.84], [-2.67, 4.11, 33.44], [-0.22, 4.97, 32.25], [-6.34, 3.17, 31.75], [-0.99, 2.29, 31.66], [-2.55, 4.11, 30.36], [-4.97, 3.15, 30.3], [-7.38, 3.97, 29.72], [-4.55, 4.11, 41.44], [-2.79, 0.33, 40.98], [-5.24, 1.32, 40.93], [-2.97, 2.29, 39.68], [-1.55, 0.36, 39.48], [-3.73, 4.95, 39.02], [-5.18, 1.34, 37.82], [-7.41, 0.36, 37.4], [-2.0, 1.28, 37.21], [-3.56, 5.02, 35.95], [-5.88, 0.38, 35.64], [-4.29, 2.24, 35.33], [-1.93, 1.29, 34.08], [-4.31, 0.37, 33.84], [-6.59, 1.33, 33.47], [-4.13, 2.17, 32.24], [-2.43, 0.41, 31.75], [-4.88, 5.05, 31.69], [-6.47, 1.27, 30.39], [-1.1, 0.35, 30.32], [-3.26, 1.38, 29.59]], "largest_force_eV_per_A": 0.04}, "notes_on_the_results": {"warnings": ["The joined cell has rearranged, moving an atom of Ga in Ga₂AsP by 2.3 Å, and another search could end elsewhere."]}, "run_times": ["structure search with the learned potential PET-MAD and D3 (90 atoms): 311 s on 16 vCPUs (AMD EPYC).", "r²SCAN+rVV10 potentials and edges of a bulk crystal in our DFT code (4 atoms): 7 s on 16 vCPUs (Intel Xeon).", "HSE06 band edges of a bulk crystal in our DFT code (4 atoms): 6 s on 16 vCPUs (AMD EPYC).", "r²SCAN+rVV10 relaxation of a slab in our DFT code, 5 runs (42 to 90 atoms): 30 to 246 s each on 16 vCPUs (AMD EPYC, Intel Xeon).", "r²SCAN+rVV10 single point of a slab in our DFT code, 5 runs (42 to 90 atoms): 22 to 255 s each on 16 vCPUs (AMD EPYC, Intel Xeon)."]}